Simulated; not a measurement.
{"reaction": "SiCl3(CH2CH2CH3) + Si(OSiH3)3 → SiCl2(CH2CH2CH3) + SiCl(OSiH3)3", "site": "Si(OSiH3)3 stands for an E′ centre, which is a threefold Si with an unpaired electron. The surface is silica.", "what": "Abstraction. It breaks Si–Cl, and makes Si–Cl.", "about": "In area-selective deposition, unwanted growth often starts at a few sites or flaws of the surface that should stay bare. This is one first reaction at such a site, of a precursor, a fragment of one, an inhibitor, a co-reactant or a by-product. The second reactant is a small molecule that stands for one site of a surface, and its other groups only cap the bonds that would go on into the solid. It's free in the gas, so it lacks the solid's stiffness, crowding and neighbouring sites, and a cap that bends round and binds can set a value or a trend. Each molecule is taken as a monomer, though some dimerise, as many of Al's do. The entropies and rates are those of two free molecules, so they don't give a chance of sticking to a surface. The reaction was listed by rule, so the same pair may react faster in another way, and its molecules may never have been made. A complex may be held by a cap, and needn't be the lowest. Formulas show which atoms were joined at the start, and no multiple bonds.", "method": {"program": "PySCF 2.15.1, in Gaussian basis sets with density fitting. Elements beyond Kr have scalar-relativistic core potentials, and lighter ones no relativity.", "search": "The learned potential OrbMol-v2 searched each molecule's shapes, conformers and spins. It sought the path from random guesses with the bonds half made, and by drawing the free molecules together, and followed each saddle down on both sides. Isomers of one complex are taken to interconvert freely.", "structures": "The lowest few forms of each molecule and the lowest path's saddles were relaxed in ωB97X-D3(BJ), in def2-TZVP with def2-SVP on C and H. So were that path's intermediates, and the reactants' complex and the deepest one where the potential binds them by over 34 kJ/mol, in one whole spin. That functional also gave the harmonic vibrations (by finite differences), the dipoles, the Mayer bond orders and the Hirshfeld charges, whose free atoms are spherical, spin-restricted Hartree–Fock ones.", "energies": "Single points on those structures in def2-TZVPD, with no counterpoise correction. ωB97M-V is the main method, and each molecule has the spin that is lowest in it. Open shells are unrestricted, and so is a singlet saddle, pair's complex or molecule with a partly filled d shell, where ωB97X-D3(BJ) finds that lower. Those states were tested for stability only in that functional, from which the others start. The d⁰ molecules of Cr, Ru and Os were tested too, unless a doubt says otherwise, but are taken as open shells only where all four functionals prefer that by 8 kJ/mol or more, since exact exchange favours it. Other singlet molecules are restricted and untested. r²SCAN has no exact exchange, and usually puts barriers too low. Spin–orbit coupling is left out, but for the levels of free O, OH and halogen atoms, which are from separate first-order PBE0 runs in our DFT code.", "CCSD(T)": "On restricted Hartree–Fock orbitals with a frozen core, in def2-TZVPP, plus MP2's change on going to def2-QZVPP. It isn't extrapolated to a complete basis. Transition metals' outer s and p shells, and the d shells of Ga to Br and In to I, are correlated in these valence bases with no counterpoise correction, which overbinds their saddles and complexes (by up to 26 kJ/mol, or 39%, in a few tests in MP2).", "thermal_terms": "Ideal gases at 1 bar, of rigid rotors with unscaled harmonic vibrations, each in one conformer. The entropy of modes under about 100 cm⁻¹ is damped by Grimme's formula. All the methods share these terms.", "rates": "Transition-state theory from the free reactants over each saddle, with Eckart's tunnelling. That is in series with their meeting, as hard spheres 5 Å across, and with the products' parting, by detailed balance with such a meeting (or for a single product, with its falling apart at kT/h). They're forward rates, in the limit of high pressure, with any complex in a steady state. An error of 10 kJ/mol changes one eightfold at 300 °C. The shared entropies' error can be tenfold too, and isn't in the spread."}, "known_errors": ["Against measurements on small molecules, ωB97M-V missed three of our five marks. Its reaction enthalpies are off by 7 kJ/mol on average (8%) in 27 cases with no transition metal, which passed, and by 20 (24%) in 14 with one, which missed. Its 16 rates of abstraction are off threefold on average, which passed. Its 12 other rates are off twentyfold, and their changes between like cases by 106%, which missed. The worst are its only two of transition metals: Ti(NMe2)4 with NH3 is ten million times too slow, for no known reason, and Fe(CO)4 with H2, which changes spin, 20,000 times too fast. Its 20 activation energies are off by 7 kJ/mol (42%), which missed. In that order CCSD(T), which lacks that Ti case, is off by 6%, 16%, elevenfold, eightfold and 21%. Four more cases have no calculated rate. Nearly all the rates are of silanes and germanes, and none is of Mo, W, Ru, Rh or Ir, nor of an exchange between centres, a silylation, an addition to an oxo or a transfer of O.", "In 47 random cases with a rate, most of them small, a separate search from other random starts gave one over ten times higher in 1 (2%), by 300,000 times, and over ten times lower in 2.", "DFT refines only the potential's lowest saddle for a stage, unless that fails. ", "No site's model was checked against a measurement on a surface. So a small difference between two sites may be chance."], "molecules": {"SiCl3(CH2CH2CH3)": {"spin": "singlet", "reacting_bonds": ["Si–Cl 2.04 Å, order 1.20"], "charges_e": ["Si +0.36"], "dipole_D": 2.25, "symmetry_number": 1}, "Si(OSiH3)3": {"spin": "doublet", "dipole_D": 0.33, "symmetry_number": 3}, "SiCl2(CH2CH2CH3)": {"spin": "doublet", "dipole_D": 2.41, "symmetry_number": 1}, "SiCl(OSiH3)3": {"spin": "singlet", "reacting_bonds": ["Si–Cl 2.06 Å, order 1.12"], "charges_e": ["Si +0.57"], "dipole_D": 0.12, "symmetry_number": 3}}, "reaction_enthalpy_at_298_K_kJ_mol": {"ωB97M-V": -31.3, "PW6B95-D3(BJ)": -32.3, "PBE0-D3(BJ)": -31.2, "r²SCAN-D4": -29.4, "CCSD(T)": -29.1, "range": "3.2 kJ/mol, 10% of their mean size", "signs": "agree"}, "of_which_zero_point_kJ_mol": 1.5, "reaction_entropy_at_298_K_J_mol_K": -0.2, "ωB97M-V_reaction_free_energy_at_1_bar_kJ_mol": {"100 °C": -31.4, "200 °C": -31.7, "300 °C": -32.1, "400 °C": -32.5}, "paths": [{"whole_spin": "doublet", "tries": 224, "path": "The lowest found. A lower one may exist.", "stages": [{"imaginary_mode_cm-1": "115i", "enthalpy_over_the_free_reactants_at_298_K_kJ_mol": {"ωB97M-V": 46.1, "PW6B95-D3(BJ)": 31.5, "PBE0-D3(BJ)": 34.7, "r²SCAN-D4": 39.6, "range": "14.6 kJ/mol, 38% of their mean size", "signs": "agree"}, "of_which_zero_point_kJ_mol": 6.1, "entropy_at_298_K_J_mol_K": -223.1, "parting": ["Si–Cl 2.52 Å, order 0.45"], "forming": ["Si–Cl 2.39 Å, order 0.56"], "other_bonds_between_the_two": ["Si–Si 2.60 Å, order 0.47"], "charge_on_the_first_reactants_atoms_e": 0.05, "spin_on_them": 0.71, "structure_Å": "C 0.00 0.00 0.00; H 0.41 -0.81 -0.63; H -1.10 -0.12 0.03; H 0.22 0.96 -0.50; C 0.59 -0.04 1.41; H 0.38 -1.02 1.87; H 1.69 0.04 1.35; C 0.04 1.07 2.31; H -1.06 1.00 2.37; H 0.28 2.07 1.89; Si 0.60 1.06 4.07; Cl 2.87 1.87 3.31; Cl -0.16 -0.70 4.84; Cl -0.24 2.70 4.99; Si 3.92 -1.31 3.99; H 2.75 -1.49 3.10; H 4.33 -2.61 4.56; H 5.04 -0.71 3.23; O 3.51 -0.34 5.26; Si 2.74 1.05 5.55; O 3.70 2.25 6.06; Si 4.89 3.24 5.49; H 4.29 4.40 4.78; H 5.65 3.71 6.67; H 5.78 2.50 4.57; O 1.74 0.82 6.81; Si 1.10 1.67 8.06; H 1.75 1.22 9.32; H 1.33 3.13 7.88; H -0.35 1.39 8.12"}], "lowest_complexes_found": [{"what": "the products' complex", "enthalpy_over_the_free_reactants_at_298_K_kJ_mol": {"ωB97M-V": -54.3, "PW6B95-D3(BJ)": -62.9, "PBE0-D3(BJ)": -58.1, "r²SCAN-D4": -49.6, "range": "13.3 kJ/mol, 24% of their mean size", "signs": "agree"}, "entropy_at_298_K_J_mol_K": -197.4, "parting": ["Si–Cl 3.61 Å, order 0.02"], "forming": ["Si–Cl 2.05 Å, order 1.15"], "charge_on_the_first_reactants_atoms_e": -0.03, "spin_on_them": 0.9}, {"what": "the reactants' complex", "enthalpy_over_the_free_reactants_at_298_K_kJ_mol": {"ωB97M-V": -25.6, "PW6B95-D3(BJ)": -31.7, "PBE0-D3(BJ)": -26.6, "r²SCAN-D4": -21.4, "range": "10.3 kJ/mol, 39% of their mean size", "signs": "agree"}, "entropy_at_298_K_J_mol_K": -197.8, "parting": ["Si–Cl 2.04 Å, order 1.15"], "forming": ["Si–Cl 3.79 Å, order 0.00"], "charge_on_the_first_reactants_atoms_e": 0.11, "spin_on_them": 0.0}]}], "rates": {"°C": [100, 200, 300, 400], "log10_rate_constant_cm3_per_molecule_and_s": {"ωB97M-V": [-24.5, -22.8, -21.7, -20.9], "PW6B95-D3(BJ)": [-22.4, -21.2, -20.4, -19.7], "PBE0-D3(BJ)": [-22.9, -21.6, -20.7, -20.0], "r²SCAN-D4": [-23.5, -22.1, -21.1, -20.4], "range": [2.1, 1.6, 1.3, 1.2]}, "ωB97M-V_log10_chance_per_collision": [-14.8, -13.2, -12.2, -11.4], "ωB97M-V_limited_at_300_°C_by": "a saddle", "ωB97M-V_tunnelling_factor_at_the_highest_saddle": [1.0, 1.0, 1.0, 1.0]}, "run_times": ["search over shapes, conformers and spins, with the learned potential OrbMol-v2, 4 runs (13 to 17 atoms): 21 to 60 s each on 4 vCPUs (AMD EPYC, Intel Xeon).", "ωB97X-D3(BJ) relaxations and vibrations, and single points in four functionals, in PySCF, 3 runs (13 to 16 atoms): 528 to 1,794 s each on 8 vCPUs (AMD EPYC).", "ωB97X-D3(BJ) relaxations and vibrations, and single points in four functionals, in PySCF (17 atoms): 846 s on 16 vCPUs (AMD EPYC).", "search for a reaction's path, with the learned potential OrbMol-v2, 2 runs (30 atoms): 615 to 1,218 s each on 16 vCPUs (AMD EPYC, Intel Xeon).", "ωB97X-D3(BJ) saddle search and vibrations, and single points in four functionals, in PySCF (30 atoms): 6,702 s on 32 vCPUs (AMD EPYC).", "ωB97X-D3(BJ) relaxation of a complex, its vibrations, and single points in four functionals, in PySCF, 2 runs (30 atoms): 6,833 to 7,541 s each on 32 vCPUs (AMD EPYC, Intel Xeon).", "CCSD(T) in a triple-zeta basis, and MP2 in that and a quadruple-zeta one, in PySCF, 2 runs (13 to 14 atoms): 1,480 to 4,652 s each on 16 vCPUs (AMD EPYC, Intel Xeon).", "CCSD(T) in a triple-zeta basis, and MP2 in that and a quadruple-zeta one, in PySCF, 2 runs (16 to 17 atoms): 2,468 to 6,995 s each on 32 vCPUs (AMD EPYC)."]}